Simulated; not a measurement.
{"formula": "Ra3Gd2MoO9", "space_group": "P-3m1", "property": "effective masses", "method": {"name": "r²SCAN without spin–orbit coupling or phonons, as the bare bands' conductivity masses, averaged over each edge's carriers at 300 K", "program": "The DFT code and BoltzTraP2 26.3.1", "known_error": "We have no test on magnets, whose masses depend strongly on the functional."}, "notes": ["A carrier's mass is the harmonic mean over directions.", "The distance to the next band is the least at one k-point, among the states within 0.1 eV of the edge.", "A density-of-states mass is that of one band with both spins which would hold as many carriers.", "Spin–orbit coupling on its heavy atoms can change the masses markedly.", "The moments are held in their order, which a real crystal may have lost at 300 K. Another order, even of nearly the same energy, can halve or double a heavy mass.", "The remaining notes are on the crystal's structure and ground state.", "Nearly all the compounds of Ra from which the hull is built are copies of like elements' compounds, so a missing competing phase is likelier than usual.", "The gap in r²SCAN is typically 20 to 30% too narrow, by our tests.", "r²SCAN can choose the wrong magnetic order, or give one to a crystal that really has none."], "caution": "The crystal's structure or ground state is in some doubt; see the notes after the results.", "structure": {"cell": {"a": 6.145, "c": 7.506}, "sites": [["Ra", "1a", 0, 0, 0], ["Ra", "2d", "1/3", "2/3", 0.323], ["Gd", "2d", "1/3", "2/3", 0.8292], ["Mo", "1b", 0, 0, 0.5], ["O", "3e", 0.5, 0, 0], ["O", "6i", 0.1491, 0.8509, 0.647]], "relaxed_in": "r²SCAN", "starting_structure": "a guess, made by putting other elements into another crystal's structure, with its cell estimated from like compounds, by learned potentials and a fit to DFT's volumes"}, "values": {"electron_mass_mₑ": 1.2, "electron_masses_by_direction_mₑ": {"in the ab plane": 1.1, "along c": 1.8}, "electron_density_of_states_mass_mₑ": 2.3, "effective_density_of_conduction_states_at_300_K_per_cm3": 8.5e+19, "conduction_bottom_at": "L", "distance_to_the_next_conduction_band_of_its_spin_eV": 0.12, "distance_to_the_conduction_bottom_of_the_other_spin_eV": 0.05, "hole_mass_mₑ": 1.4, "hole_masses_by_direction_mₑ": {"in the ab plane": 1.3, "along c": 1.7}, "hole_density_of_states_mass_mₑ": 1.4, "effective_density_of_valence_states_at_300_K_per_cm3": 4.4e+19, "valence_top_at": "Γ", "distance_to_the_next_valence_band_of_its_spin_eV": 0.0, "distance_to_the_valence_top_of_the_other_spin_eV": 0.43}, "ground_state": {"method": "r²SCAN", "program": "dft", "energy_above_hull_meV_per_atom": 0, "magnetic_order": "ferromagnetic", "kind_of_order_is_decided_in_this_method": false}, "notes_on_the_results": {"notes": ["Two bands of one spin meet at the valence top, to within 5 meV.", "The remaining notes are on the crystal's structure and ground state.", "The magnetic order is undecided, since the lowest states are too close to rank with confidence.", "The gap depends on the order: in r²SCAN and on the same k-points, another state, with opposed spins and no net moment, has a gap that is 0.28 eV wider."]}, "run_times": {"this_property": ["r²SCAN single point with band energies, 5 runs (15 atoms, 144 k-points, spin-polarised): from 43 s (bands at 38 k-points) to 1.9 min (bands at 268 k-points) on 16 vCPUs, summing to 6.2 min.", "BoltzTraP2, band interpolation and Boltzmann transport (15 atoms, 13 bands, 499 irreducible k-points): 5 s on 4 vCPUs (AMD EPYC).", "Together these used 99 vCPU-minutes."]}}